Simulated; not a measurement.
{"formula": "GdScBr6", "space_group": "C2", "property": "phonon spectrum", "method": {"name": "harmonic phonons by finite displacements in r²SCAN+rVV10", "program": "The DFT code for the forces and phonopy 4.13 for the dynamical matrices, with our own scripts for the force constants, their interpolation and the sums", "known_error": "In our tests of r²SCAN on magnetic insulators, mostly with a U, the highest optical frequency at Γ, without any longitudinal shift, was typically 1% from the measured one and at worst 35% (17 crystals), and the entropy, which lacks the spins' part, up to 22% too low (4). Those tests had phonopy's usual interpolation, and not this one, which hasn't been tested against measurement. It's least sure for the softest sound waves, which it can make too stiff or too soft, and so for the displacements, above all in layers, chains or molecules."}, "notes": ["The force constants are from frozen waves at 6 distinct wavevectors, on a superlattice that is at least 13 Å across.", "The LO–TO splitting is from Born charges and ε∞ found by perturbation theory with PBEsol, on the crystal as relaxed in PBEsol, so the longitudinal modes and the highest frequency are less sure than the rest.", "The optical frequencies at Γ are without the shift of the longitudinal modes.", "The sums over the modes are given whether or not the crystal survives to each temperature, and leave out anharmonicity, thermal expansion and the spins' part.", "An instability between the calculated wavevectors could be missed, as could a weak one to a uniform strain.", "The Debye temperature is that of a Debye spectrum with the same mean frequency, and can lie far from the usual one, which rests on the sound waves.", "Wavevectors q are in the reciprocal axes of the conventional cell. After ≡ comes the shortest equivalent one.", "The remaining notes are on the crystal's structure and ground state.", "The gap of a halide in r²SCAN+rVV10 is typically 25 to 35% too narrow, by our tests.", "r²SCAN+rVV10 can choose the wrong magnetic order, or give one to a crystal that really has none."], "caution": "The crystal's structure or ground state is in some doubt; see the notes after the results.", "structure": {"cell": {"a": 6.92, "b": 11.975, "c": 6.713, "beta": 110.04}, "sites": [["Gd", "2a", 0, 0, 0], ["Sc", "2a", 0, 0.6674, 0], ["Br", "4c", 0.2306, 0.8246, 0.2501], ["Br", "4c", 0.232, 0.6649, 0.7576], ["Br", "4c", 0.2418, 0.5128, 0.2461]], "relaxed_in": "r²SCAN+rVV10", "starting_structure": "a guess, made by putting other elements into another crystal's structure, and relaxing or resizing it with learned potentials"}, "values": {"has_imaginary_modes": false, "highest_frequency_cm-1": 278, "optical_frequencies_at_gamma_cm-1": [38, 49, 52, 71, 72, 75, 77, 106, 106, 124, 127, 137, 138, 155, 162, 165, 166, 169, 238, 241, 253], "highest_longitudinal_frequency_at_gamma_cm-1": 278, "frequencies_at_zone_boundary_cm-1": {"q = (1, 0, 0) ≡ (0, 1, 0)": [17, 29, 36, 50, 52, 60, 66, 67, 71, 76, 98, 104, 124, 129, 140, 141, 153, 162, 165, 165, 188, 241, 255, 274], "q = (0, 0, 1/2)": [18, 18, 34, 46, 48, 50, 68, 72, 76, 76, 106, 106, 124, 125, 136, 138, 156, 159, 166, 166, 168, 238, 241, 278], "q = (1/2, 1/2, 0)": [22, 29, 37, 52, 56, 57, 65, 67, 73, 75, 96, 101, 126, 128, 142, 146, 152, 162, 164, 167, 185, 241, 248, 272], "q = (1/2, 1/2, 1/2)": [24, 29, 39, 46, 54, 59, 68, 68, 70, 73, 95, 104, 125, 128, 141, 143, 153, 162, 165, 169, 179, 244, 255, 266], "q = (1, 0, 1/2) ≡ (0, 1, 1/2)": [25, 29, 45, 49, 55, 56, 67, 69, 70, 72, 93, 102, 127, 128, 144, 145, 154, 162, 164, 169, 176, 246, 254, 255]}, "dispersion_cm-1": {"(ζ, 0, 0)": {"ζ = 0": [0, 0, 0, 38, 49, 52, 72, 72, 77, 79, 106, 107, 125, 127, 137, 140, 155, 162, 166, 169, 186, 238, 253, 275], "ζ = 1/4*": [16, 18, 31, 40, 52, 52, 67, 69, 76, 80, 101, 104, 125, 128, 138, 143, 155, 162, 166, 168, 185, 240, 251, 274], "ζ = 1/2*": [28, 34, 39, 48, 52, 57, 62, 67, 71, 80, 96, 101, 123, 129, 141, 146, 156, 162, 164, 166, 181, 243, 249, 270], "ζ = 3/4*": [31, 34, 39, 49, 52, 55, 61, 66, 73, 80, 96, 102, 123, 129, 141, 144, 159, 161, 164, 164, 183, 241, 259, 266], "ζ = 1": [17, 29, 36, 50, 52, 60, 66, 67, 71, 76, 98, 104, 124, 129, 140, 141, 153, 162, 165, 165, 188, 241, 255, 274]}, "(0, ζ, 0)": {"ζ = 0": [0, 0, 0, 38, 49, 52, 71, 72, 75, 82, 106, 107, 124, 129, 138, 140, 155, 163, 165, 167, 190, 241, 253, 274], "ζ = 1/4*": [9, 10, 20, 38, 49, 52, 70, 71, 75, 82, 105, 106, 124, 129, 138, 140, 155, 163, 165, 167, 190, 242, 252, 274], "ζ = 1/2*": [15, 17, 37, 39, 49, 53, 67, 68, 75, 82, 102, 105, 123, 129, 139, 140, 155, 163, 165, 166, 189, 244, 250, 274], "ζ = 3/4*": [17, 24, 39, 49, 51, 55, 66, 66, 73, 79, 99, 105, 124, 129, 140, 140, 153, 163, 165, 165, 189, 242, 253, 274], "ζ = 1": [17, 29, 36, 50, 52, 60, 66, 67, 71, 76, 98, 104, 124, 129, 140, 141, 153, 162, 165, 165, 188, 241, 255, 274]}, "(0, 0, ζ)": {"ζ = 0": [0, 0, 0, 39, 49, 52, 71, 72, 75, 77, 106, 106, 124, 127, 137, 138, 156, 162, 165, 166, 169, 238, 241, 274], "ζ = 1/8*": [8, 8, 15, 39, 49, 52, 71, 72, 75, 77, 106, 106, 124, 127, 136, 138, 156, 162, 165, 166, 168, 238, 241, 274], "ζ = 1/4*": [14, 14, 27, 40, 49, 51, 70, 72, 76, 77, 106, 106, 124, 126, 136, 138, 156, 161, 165, 167, 168, 238, 241, 276], "ζ = 3/8*": [17, 17, 33, 43, 49, 50, 69, 72, 76, 76, 106, 106, 124, 125, 136, 138, 156, 159, 165, 167, 167, 238, 241, 278], "ζ = 1/2": [18, 18, 34, 46, 48, 50, 68, 72, 76, 76, 106, 106, 124, 125, 136, 138, 156, 159, 166, 166, 168, 238, 241, 278]}}, "density_of_states": {"bin_width_cm-1": 20, "percent_of_modes": [1, 11, 13, 16, 4, 5, 11, 11, 14, 2, 0, 0, 8, 4]}, "mean_frequency_cm-1": 119, "mean_frequency_by_element_cm-1": {"Gd": 104, "Sc": 213, "Br": 106}, "debye_temperature_of_the_mean_frequency_K": 228, "widest_gap_cm-1": 48, "branch_groups": [{"branches": 10, "range_cm-1": [0, 82], "kinetic_energy_percent": {"Br": 80, "Gd": 16}}, {"branches": 2, "range_cm-1": [93, 107], "kinetic_energy_percent": {"Br": 81}}, {"branches": 9, "range_cm-1": [122, 190], "kinetic_energy_percent": {"Br": 86, "Gd": 12}}, {"branches": 3, "range_cm-1": [238, 278], "kinetic_energy_percent": {"Sc": 76, "Br": 20}}], "zero_point_energy_meV_per_atom": 22.1, "vibrational_free_energy_meV_per_atom": {"50 K": 20, "100 K": 13, "200 K": -16, "298 K": -57, "600 K": -225, "1000 K": -508}, "vibrational_entropy_J_per_K_mol_atoms": {"50 K": 9.1, "100 K": 20.0, "200 K": 34.8, "298 K": 44.3, "600 K": 61.4, "1000 K": 74.0}, "isochoric_heat_capacity_J_per_K_mol_atoms": {"50 K": 12.1, "100 K": 19.1, "200 K": 23.1, "298 K": 24.1, "600 K": 24.7, "1000 K": 24.9}, "isochoric_specific_heat_at_298_K_J_per_g_K": 0.282, "mean_on_site_force_constant_N_per_m": {"Gd": 141, "Sc": 136, "Br": 67}, "rms_displacement_along_one_axis_at_298_K_Å": {"Gd": 0.148, "Sc": 0.138, "Br": 0.164}, "rms_displacement_along_one_axis_at_0_K_Å": {"Gd": 0.042, "Sc": 0.051, "Br": 0.054}, "rms_displacement_by_axis_at_298_K_Å": {"Gd": {"a": 0.134, "b": 0.131, "c": 0.17}, "Sc": {"a": 0.135, "b": 0.133, "c": 0.143}, "Br": {"a": 0.166, "b": 0.165, "c": 0.16}}}, "ground_state": {"method": "r²SCAN+rVV10", "program": "dft", "energy_above_hull_meV_per_atom": 19, "magnetic_order": "ferromagnetic", "kind_of_order_is_decided_in_this_method": false}, "notes_on_the_results": {"notes": ["For the interpolation, each force constant, apart from the dipoles' part, which is summed by Ewald's method, is shared among its pair's periodic images, with weights that fall as the seventh power of their distance, and the shares are then adjusted to meet Born and Huang's conditions of rotational invariance and zero stress. That leaves the modes at the superlattice's own wavevectors as they were calculated.", "The zone's boundary is listed only where a wave doubles the cell. The softest mode there has 80% of its kinetic energy on Br and 15% on Gd. Br moves furthest.", "The forces are those of its calculated ferromagnetic order at 0 K.", "The dispersion's lines are in the reciprocal axes of the conventional cell, and run from Γ up to the wave that doubles the primitive cell. A point with * is interpolated, which is least sure for the lowest branches, and can make a real mode imaginary, or an imaginary one real. At ζ = 0 the longitudinal modes have their shift for that direction.", "The remaining notes are on the crystal's structure and ground state.", "The magnetic order is undecided, since the lowest states are too close to rank with confidence.", "The gap depends on the order: in r²SCAN+rVV10 and on the same k-points, another state, with opposed spins and no net moment, has a gap that is 0.07 eV wider."]}, "run_times": {"this_property": ["r²SCAN+rVV10 single point (8 atoms, 4×4×4 k-mesh, spin-polarised): 72 s on 4 vCPUs (Intel Xeon).", "r²SCAN+rVV10 single point, 115 runs (spin-polarised): from 14 s (8 atoms, 4×4×4 k-mesh) to 58 s (16 atoms, 32 k-points) on 16 vCPUs (Intel Xeon), summing to 59 min.", "PBEsol single point (8 atoms, 36 k-points, spin-polarised): 21 s on 4 vCPUs (Intel Xeon).", "PBEsol relaxation (8 atoms, 36 k-points, spin-polarised, 7 steps): 51 s on 4 vCPUs (Intel Xeon).", "PBEsol relaxation (8 atoms, 135 k-points, spin-polarised, 2 steps): 19 s on 16 vCPUs (Intel Xeon).", "PBEsol single point with band energies, 2 runs (8 atoms, 135 k-points, spin-polarised): 16 s (bands at 67 k-points) and 24 s (bands at 39 k-points) on 16 vCPUs (Intel Xeon).", "PBEsol DFPT permittivity and Born charges with their ground state (8 atoms, 63 k-points, further k-points of its own for the field's response, spin-polarised): 37 s on 16 vCPUs (Intel Xeon).", "phonopy, phonon spectrum and thermal properties from given force constants (8 atoms): 2 s on 4 vCPUs (Intel Xeon).", "phonopy, phonon spectrum and thermal properties from given force constants (8 atoms): 10 s on 1 vCPU (Intel Xeon).", "phonopy, phonon density of states from given force constants (8 atoms): 3 s on 1 vCPU (Intel Xeon).", "phonopy, phonon dispersion from given force constants (8 atoms): 1 s on 1 vCPU (Intel Xeon).", "Together these used 16 vCPU-hours."]}}